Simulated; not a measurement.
{"formula": "YMnNi4", "space_group": "Cmmm", "property": "magnetic ground state among collinear orders", "method": {"name": "r²SCAN", "program": "dft", "known_error": "On metals of V to Ni other than oxides and halides in our tests, it told rightly whether a magnet has a net moment or is an antiferromagnet in 82 of 96, made strong magnets' net moments 14% too large on average, and gave moments to 13 of 22 that have no magnetic order. Its competing phases and elements may have used any of our builds. Put on one zero, their energies agreed within 0.13 meV per atom in nine of ten, but about one magnetic run in fifty ended in another state."}, "notes": ["The moments are spins alone, and a site's is that within a sphere whose radius is about 0.4 of its atom's shortest bond.", "A label such as Ni1 counts that element's sites, in the structure's order.", "Moments that are too large can reverse the polarisation's sign, as they do in iron.", "In our tests r²SCAN made most magnetic metals' net moments too large, a few by over half. A weak moment can be several times too large, and even a large one may not be real."], "caution": "Some of these results are doubtful; see the notes after them.", "values": {"magnetic_order": "ferromagnetic", "kind_of_order_is_decided_in_this_method": true, "net_moment_μB_per_formula_unit": 4.83, "magnetisation_T": 0.67, "site_moments_μB": {"Y": -0.13, "Mn": 3.5, "Ni1": 0.49, "Ni2": 0.4}, "spin_polarisation_at_fermi_level_percent": -41, "list_of_orders": [{"order": "parallel spins", "energy_meV_per_magnetic_atom": 0}, {"order": "spins opposed in half of the Mn–Mn pairs at 4.00 Å and none at 4.91 Å", "energy_meV_per_magnetic_atom": 53}, {"order": "spins opposed in all of the Mn–Mn pairs at 4.00 Å and none at 4.91 Å", "energy_meV_per_magnetic_atom": 83}, {"order": "spins opposed in none of the Mn–Mn pairs at 4.00 Å and 2/3 at 4.91 Å", "energy_meV_per_magnetic_atom": 137}]}, "structure": {"cell": {"a": 4.922, "b": 8.496, "c": 3.997}, "sites": [["Y", "2a", 0, 0, 0], ["Mn", "2c", 0.5, 0, 0.5], ["Ni", "4f", 0.25, 0.25, 0.5], ["Ni", "4i", 0, 0.3259, 0]], "relaxed_in": "r²SCAN", "starting_structure": "a guess, made by putting other elements into another crystal's structure, and relaxing or resizing it with learned potentials"}, "ground_state": {"method": "r²SCAN", "program": "dft", "energy_above_hull_meV_per_atom": 6}, "notes_on_the_results": {"notes": ["By their coarse meshes of k-points, the list's energies can be several meV off.", "The polarisation is averaged over about 0.1 eV, and is negative since it favours the minority spin.", "This is the lowest state found from eight collinear starts. The list's distances and energies, per Mn, are from rougher runs with fewer k-points, on the structure relaxed from parallel spins. With the two compared states relaxed and with the full k-points, the best other state of short period (spins opposed in all of the pairs at 4.00 Å and none at 4.91 Å) lies 86 meV per Mn higher. An order that turns over less often, as with two layers up and two down, or unevenly, as with one spin in four, lies closer to parallel spins, at +53 meV per Mn in the rougher runs, but isn't counted as the best other state. The list leaves out further states, from +188 up."]}}